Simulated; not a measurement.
{"subject": "Diffusion of the Si vacancy along the (101) twin boundary of TiSi2 (C54)", "series": ["Vacancies, alone or with a guest, diffusing along the (101) twin boundary of TiSi2 (C54), in which the moving element changes", "Diffusion of the Si vacancy along grain boundaries of TiSi2 (C54), in which the boundary changes"], "method": "Plane-wave PAW r²SCAN, at a cutoff of 360 eV, with no spin–orbit coupling, zero-point energy, tunnelling or entropy. The periodic cell has 168 sites and one defect, 9.6 Å from its images. Its size is fixed, as are the atoms at its second boundary, 14.5 Å away. The perfect crystal's cell has 96 sites, and meshes that are about as dense. A learned potential proposed the defect's forms and the hops between them, some of several atoms at once, within about 4.5 Å of the boundary. An optimiser of ours then relaxed on r²SCAN's forces the forms that might be lowest, and the forms and saddles of the lowest routes, aiming at 0.03 eV/Å, on 6 k-points and with a Gaussian smearing of 0.25 eV. Those runs had no spin. Each relaxed hop was traced from end to end, in steps that move no atom by more than about 1 Å, so a short one may have no points but its ends and its top. No frequencies were calculated. Each energy is a single point on 24 k-points, with a search for lower electronic states, extrapolated from a smearing of 0.15 eV. There the program solves a few k-points and interpolates to the rest, and the search's trials take a coarser mesh. The other methods are such single points on r²SCAN's deciding structures, on 24 k-points, scaled to their own volume of TiSi2: PBEsol (330 eV, lengths × 0.996) and RPBE (330 eV, lengths × 1.0114). Lengths, charges and moments are r²SCAN's. A route is a chain of hops that carries the defect on without end, at least partly along the named direction, and its migration barrier is its highest point over that defect's lowest form. Either element could hop into the vacancy, making antisites near it (up to three in the search's starts), so the defect is any such group that lacks one Si atom, and it travels whole. Routes that need a second vacancy are left out. The clean boundary has the crystal's composition, and a strongly bound defect may mean that a real one doesn't. Each migration barrier counts from the lowest state in its own cell, so where the boundary binds the mover it can have a higher one than the crystal and still carry more.", "known_errors": "In random cases without a gap, a second search, twice as hard and on another potential, changed the easiest direction's value by 0.03 eV on average (2% of the mean value), and by over 0.1 eV in 4 of 32, and the other direction's by 0.02 eV on average (1% of the mean value), and by over 0.1 eV in 3 of 32. In tests, mostly of metals' grain boundaries, a new search in a cell of about twice the area changed the easiest direction's value by 0.15 eV on average (8% of the mean value), and by over 0.1 eV in 7 of 12, and the other direction's by 0.13 eV on average (6% of the mean value), and by over 0.1 eV in 3 of 11. One ordered boundary or interface at 0 K isn't a real one, which is more disordered and has many routes. ", "lab_check": "Too few measurements could be compared to pass or fail our migration barriers in conducting compounds. The mean error of r²SCAN was 1.56 eV for 3 loosely measured activation energies of guests in films of TiN (205% of their size, with all of ours too high). Such measurements disagree widely, and a film may have open gaps between its grains.", "clean_boundary": {"method": "r²SCAN", "crystal": "C54", "disorientation_deg": 58.59, "energy_J_m2": 0.306, "excess_volume_A": -0.12, "work_of_separation_J_m2": 3.55, "roomiest_hole_radius_A": 1.76, "roomiest_hole_radius_in_the_bulk_A": 1.74, "repeat_in_coincidence_cells": 1, "found_by": "A search of 928 trials on interatomic potentials, ranked by the learned PET-MAD, varied the grains' slide, the boundary's number of atoms and its repeat, at the crystal's composition. r²SCAN relaxed the lowest candidates, and this is the lowest of those that ended soundly, or the simplest that ties with it."}, "in_the_perfect_crystal": [{"defect": "the Si vacancy", "searched": {"PET-MAD": {"starts": 250, "forms": 206, "paths": 24}, "r²SCAN": {"forms": 7, "paths": 1}}, "forms": [{"form": "A", "emptiest_Si_site_before_it_was_emptied": {"neighbours_A": {"Si": [2.52, 2.52, 2.67, 2.79, 2.79, 3.19, 3.19, 3.19, 3.19], "Ti": [2.55, 2.55, 2.74, 2.74, 2.78]}, "next_atom_beyond_those_A": 4.18, "Voronoi_volume_A3": 13.9}, "nearest_atom_to_that_site_now_A": 2.52, "over_the_lowest_form_eV": {"r²SCAN": 0.0}}, {"form": "B", "antisites": ["Ti on Si, 2.8 Å from the empty site"], "element_of_the_empty_site": "Ti", "emptiest_Ti_site_before_it_was_emptied": {"neighbours_A": {"Si": [2.55, 2.55, 2.55, 2.55, 2.74, 2.74, 2.74, 2.74, 2.78, 2.78], "Ti": [3.19, 3.19, 3.19, 3.19]}, "next_atom_beyond_those_A": 4.18, "Voronoi_volume_A3": 14.0}, "nearest_atom_to_that_site_now_A": 2.24, "over_the_lowest_form_eV": {"r²SCAN": 1.74}}, {"form": "C", "antisites": ["Ti on Si, 2.7 Å from the empty site"], "element_of_the_empty_site": "Ti", "emptiest_Ti_site_before_it_was_emptied": {"neighbours_A": {"Si": [2.55, 2.55, 2.55, 2.55, 2.74, 2.74, 2.74, 2.74, 2.78, 2.78], "Ti": [3.19, 3.19, 3.19, 3.19]}, "next_atom_beyond_those_A": 4.18, "Voronoi_volume_A3": 14.0}, "nearest_atom_to_that_site_now_A": 2.36, "over_the_lowest_form_eV": {"r²SCAN": 1.93}}, {"form": "D", "antisites": ["Ti on Si, 4.2 Å from the empty site"], "element_of_the_empty_site": "Ti", "emptiest_Ti_site_before_it_was_emptied": {"neighbours_A": {"Si": [2.55, 2.55, 2.55, 2.55, 2.74, 2.74, 2.74, 2.74, 2.78, 2.78], "Ti": [3.19, 3.19, 3.19, 3.19]}, "next_atom_beyond_those_A": 4.18, "Voronoi_volume_A3": 14.0}, "nearest_atom_to_that_site_now_A": 2.41, "over_the_lowest_form_eV": {"r²SCAN": 2.28}}, {"form": "E", "antisites": ["Si on Ti, 2.7 Å from the empty site"], "atoms_between_sites": ["Ti"], "element_of_the_empty_site": "Si", "emptiest_Si_site_before_it_was_emptied": {"neighbours_A": {"Si": [2.52, 2.52, 2.67, 2.79, 2.79, 3.19, 3.19, 3.19, 3.19], "Ti": [2.55, 2.55, 2.74, 2.74, 2.78]}, "next_atom_beyond_those_A": 4.18, "Voronoi_volume_A3": 13.9}, "nearest_atom_to_that_site_now_A": 1.78, "host_atoms_well_off_their_sites": 1, "over_the_lowest_form_eV": {"r²SCAN": 2.68}}, {"form": "F", "antisites": ["Si on Ti, 5.5 Å from the empty site"], "atoms_between_sites": ["Si", "Si", "Si", "Ti"], "element_of_the_empty_site": "Si", "emptiest_Si_site_before_it_was_emptied": {"neighbours_A": {"Si": [2.52, 2.52, 2.67, 2.79, 2.79, 3.19, 3.19, 3.19, 3.19], "Ti": [2.55, 2.55, 2.74, 2.74, 2.78]}, "next_atom_beyond_those_A": 4.18, "Voronoi_volume_A3": 13.9}, "nearest_atom_to_that_site_now_A": 1.53, "host_atoms_well_off_their_sites": 4, "over_the_lowest_form_eV": {"r²SCAN": 2.68}}], "main_hops": [{"hop": 1, "between_forms": ["A", "A"], "atoms_that_move_A": [["Si", 2.64]], "Si_at_the_top": {"neighbours_A": {"Si": [2.3, 2.41], "Ti": [2.5, 2.52, 2.55, 2.71]}, "next_atom_beyond_those_A": 3.17, "Voronoi_volume_A3": 16.7, "Bader_charge_e": -0.75}, "top_over_its_two_ends_eV": {"r²SCAN": [0.39, 0.39]}, "top_over_the_lowest_form_eV": {"r²SCAN": 0.39}}], "lowest_route_in_any_direction": {"hops_in_a_repeat": 2, "repeat_A": 4.78, "highest_hop": 1, "migration_barrier_eV": {"r²SCAN": 0.39, "PBEsol": 0.48, "RPBE": 0.41}}}], "at_the_boundary": [{"defect": "the Si vacancy", "searched": {"PET-MAD": {"starts": 790, "forms": 257, "paths": 62}, "r²SCAN": {"forms": 7, "paths": 5, "further_tops_looked_at": 3}}, "forms": [{"form": "A", "emptiest_Si_site_before_it_was_emptied": {"height_A": 0.0, "neighbours_A": {"Ti": [2.55, 2.55, 2.62, 2.62, 2.71], "Si": [2.57, 2.57, 2.64, 2.64, 2.87, 3.04]}, "next_atom_beyond_those_A": 3.32, "Voronoi_volume_A3": 13.6}, "nearest_atom_to_that_site_now_A": 2.48, "over_the_lowest_form_eV": {"r²SCAN": 0.0}}, {"form": "B", "emptiest_Si_site_before_it_was_emptied": {"height_A": 0.0, "neighbours_A": {"Si": [2.5, 2.5, 2.73, 2.73, 2.87, 3.04, 3.11, 3.11], "Ti": [2.52, 2.53, 2.66, 2.72, 2.72]}, "next_atom_beyond_those_A": 3.36, "Voronoi_volume_A3": 13.6}, "nearest_atom_to_that_site_now_A": 2.48, "over_the_lowest_form_eV": {"r²SCAN": 0.84}}, {"form": "C", "emptiest_Si_site_before_it_was_emptied": {"height_A": 2.04, "neighbours_A": {"Si": [2.5, 2.53, 2.64, 2.64, 2.79], "Ti": [2.55, 2.56, 2.71, 2.73, 2.79]}, "next_atom_beyond_those_A": 3.17, "Voronoi_volume_A3": 13.7}, "nearest_atom_to_that_site_now_A": 2.36, "over_the_lowest_form_eV": {"r²SCAN": 0.88}}, {"form": "D", "emptiest_Si_site_before_it_was_emptied": {"height_A": 4.13, "neighbours_A": {"Si": [2.5, 2.53, 2.66, 2.78, 2.79, 3.18, 3.18, 3.19, 3.22], "Ti": [2.55, 2.55, 2.71, 2.78, 2.79]}, "next_atom_beyond_those_A": 4.16, "Voronoi_volume_A3": 13.9}, "nearest_atom_to_that_site_now_A": 2.48, "over_the_lowest_form_eV": {"r²SCAN": 1.26}}, {"form": "E", "emptiest_Si_site_before_it_was_emptied": {"height_A": 2.07, "neighbours_A": {"Si": [2.51, 2.51, 2.64, 2.73, 2.78, 3.11, 3.18, 3.18, 3.2], "Ti": [2.53, 2.53, 2.71, 2.72, 2.8]}, "next_atom_beyond_those_A": 4.14, "Voronoi_volume_A3": 13.7}, "nearest_atom_to_that_site_now_A": 2.5, "over_the_lowest_form_eV": {"r²SCAN": 1.29}}, {"form": "F", "emptiest_Si_site_before_it_was_emptied": {"height_A": 4.1, "neighbours_A": {"Si": [2.51, 2.51, 2.66, 2.79, 2.8, 3.17, 3.18, 3.2, 3.22], "Ti": [2.55, 2.57, 2.72, 2.76, 2.79]}, "next_atom_beyond_those_A": 4.16, "Voronoi_volume_A3": 14.0}, "nearest_atom_to_that_site_now_A": 2.47, "over_the_lowest_form_eV": {"r²SCAN": 1.34}}, {"form": "G", "antisites": ["Ti on Si, 2.6 Å from the empty site"], "element_of_the_empty_site": "Ti", "emptiest_Ti_site_before_it_was_emptied": {"height_A": 1.98, "neighbours_A": {"Si": [2.55, 2.55, 2.56, 2.57, 2.62, 2.72, 2.76, 2.79, 2.79, 2.8], "Ti": [3.14, 3.18, 3.18, 3.25]}, "next_atom_beyond_those_A": 3.96, "Voronoi_volume_A3": 14.1}, "nearest_atom_to_that_site_now_A": 2.25, "over_the_lowest_form_eV": {"r²SCAN": 2.07}}], "main_hops": [{"hop": 1, "between_forms": ["A", "A"], "atoms_that_move_A": [["Si", 2.45]], "Si_at_the_top": {"height_A": 0.0, "neighbours_A": {"Si": [2.37, 2.5, 2.5], "Ti": [2.54, 2.54]}, "next_atom_beyond_those_A": 2.83, "Voronoi_volume_A3": 16.6, "Bader_charge_e": -0.53}, "top_over_its_two_ends_eV": {"r²SCAN": [0.78, 0.78]}, "top_over_the_lowest_form_eV": {"r²SCAN": 0.78}}, {"hop": 2, "between_forms": ["A", "C"], "atoms_that_move_A": [["Si", 2.25]], "Si_at_the_top": {"height_A": 0.71, "neighbours_A": {"Si": [2.37, 2.42], "Ti": [2.48, 2.49, 2.51]}, "next_atom_beyond_those_A": 2.87, "Voronoi_volume_A3": 16.6, "Bader_charge_e": -0.68}, "top_over_its_two_ends_eV": {"r²SCAN": [1.01, 0.13]}, "top_over_the_lowest_form_eV": {"r²SCAN": 1.01}}, {"hop": 3, "between_forms": ["A", "B"], "atoms_that_move_A": [["Si", 2.84]], "Si_at_the_top": {"height_A": 0.0, "neighbours_A": {"Si": [2.37, 2.56, 2.69, 2.69], "Ti": [2.5, 2.5, 2.73, 2.73]}, "next_atom_beyond_those_A": 3.2, "Voronoi_volume_A3": 15.8, "Bader_charge_e": -0.6}, "top_over_its_two_ends_eV": {"r²SCAN": [1.24, 0.4]}, "top_over_the_lowest_form_eV": {"r²SCAN": 1.24}}, {"hop": 4, "between_forms": ["C", "E"], "atoms_that_move_A": [["Si", 2.45]], "Si_at_the_top": {"height_A": 2.06, "neighbours_A": {"Si": [2.41, 2.44, 2.77, 2.81, 3.02, 3.14], "Ti": [2.52, 2.52, 2.8, 2.81]}, "next_atom_beyond_those_A": 3.53, "Voronoi_volume_A3": 16.0, "Bader_charge_e": -0.51}, "top_over_its_two_ends_eV": {"r²SCAN": [0.5, 0.08]}, "top_over_the_lowest_form_eV": {"r²SCAN": 1.37}}, {"hop": 5, "between_forms": ["B", "E"], "atoms_that_move_A": [["Si", 2.54]], "Si_at_the_top": {"height_A": 0.87, "neighbours_A": {"Si": [2.3, 2.43], "Ti": [2.46, 2.5, 2.53, 2.67]}, "next_atom_beyond_those_A": 3.19, "Voronoi_volume_A3": 16.3, "Bader_charge_e": -0.73}, "top_over_its_two_ends_eV": {"r²SCAN": [0.7, 0.25]}, "top_over_the_lowest_form_eV": {"r²SCAN": 1.54}}], "lowest_route_along_[010]": {"hops_in_a_repeat": 4, "repeat_A": {"[010]": 8.23, "[-101]": 0.0}, "highest_hop": 5, "migration_barrier_eV": {"r²SCAN": 1.54, "PBEsol": 1.55, "RPBE": 1.41}}, "lowest_route_along_[-101]": {"hops_in_a_repeat": 2, "repeat_A": {"[010]": 0.0, "[-101]": 4.89}, "highest_hop": 1, "migration_barrier_eV": {"r²SCAN": 0.78, "PBEsol": 0.8, "RPBE": 0.75}}}], "result": {"in the perfect crystal": {"migration_barrier_eV": {"r²SCAN": 0.39, "PBEsol": 0.48, "RPBE": 0.41}}, "along [010]": {"migration_barrier_eV": {"r²SCAN": 1.54, "PBEsol": 1.55, "RPBE": 1.41}}, "along [-101]": {"migration_barrier_eV": {"r²SCAN": 0.78, "PBEsol": 0.8, "RPBE": 0.75}}, "segregation_energy_eV_negative_if_bound": {"r²SCAN": -1.43, "PBEsol": -1.4, "RPBE": -1.28}, "easiest_top_over_the_lowest_state_in_the_perfect_crystal_eV": {"r²SCAN": -0.64, "PBEsol": -0.6, "RPBE": -0.53}, "easiest_direction_less_the_perfect_crystal_eV": {"r²SCAN": 0.39, "PBEsol": 0.32, "RPBE": 0.35}, "agreement": "The methods agree on the sign. In r²SCAN, PBEsol and RPBE the migration barrier is higher along the boundary. They span 0.07 eV, or 18% of the largest.", "with_the_segregation_energy_counted": {"about": "That difference plus the segregation energy is the change in the activation energy of the flux that this defect carries, while it's dilute and in equilibrium with the perfect crystal. A strongly bound one soon fills its sites, and then gains less. Another defect may carry more.", "easiest_direction_less_the_perfect_crystal_eV": {"r²SCAN": -1.03, "PBEsol": -1.08, "RPBE": -0.94}, "agreement": "The methods agree on the sign. In r²SCAN, PBEsol and RPBE that flux has a lower activation energy along the boundary. They span 0.14 eV, or 13% of the largest."}, "log10_rates": {"about": "The common logarithm of (kT/h) exp(−E/kT), per second, with that migration barrier as E. The prefactor is assumed, and entropies and correlation are left out, so it may be off by a few powers of ten. It's for a defect that is already there.", "at_100_C": {"easiest direction": {"r²SCAN": 2.4, "PBEsol": 2.1, "RPBE": 2.8, "spread": 0.7}, "perfect crystal": {"r²SCAN": 7.6, "PBEsol": 6.4, "RPBE": 7.4, "spread": 1.2}}, "at_400_C": {"easiest direction": {"r²SCAN": 7.3, "PBEsol": 7.2, "RPBE": 7.5, "spread": 0.3}, "perfect crystal": {"r²SCAN": 10.2, "PBEsol": 9.6, "RPBE": 10.1, "spread": 0.6}}}}, "structures": {"of": "the Si vacancy, at the boundary, relaxed in r²SCAN", "cell_A": [[8.228, 4.885, 0.0], [-8.228, 4.885, 0.0], [0.0, 0.0, 28.9399]], "boundary_at_z_A": 14.47, "symbols": "Ti Ti Ti Ti Ti Ti Ti Ti Ti Ti Ti Ti Si Si Si Si Si Si Si Si Ti Ti Ti Ti Ti Ti Ti Ti Ti Ti Ti Ti Ti Ti Ti Ti Ti Ti Ti Ti Ti Ti Ti Ti Ti Ti Ti Ti Ti Ti Ti Ti Ti Ti Ti Ti Ti Ti Ti Ti Ti Ti Ti Ti Si Si Si Si Si Si Si Si Si Si Si Si Si Si Si Si Si Si Si Si Si Si Si Si Si Si Si Si Si Si Si Si Si Si Si Si Si Si Si Si Si Si Si Si Si Si Si Si Si Si Si Si Si Si Si Si Si Si Si Si Si Si Si Si Si Si Si Si Si Si Si Si Si Si Si Si Si Si Si Si Si Si Si Si Si Si Si Si Si Si Si Si Si Si Si Si Si Si Si Si Si Si Si", "lowest_form_A": [[5.16, 2.87, 0.0], [7.18, 0.42, 0.0], [1.04, 1.7, 1.98], [3.08, 4.14, 1.98], [1.04, 1.7, 26.96], [3.08, 4.14, 26.96], [5.16, 7.75, 0.0], [7.18, 5.31, 0.0], [1.04, 6.58, 1.98], [3.08, 9.02, 1.98], [1.04, 6.58, 26.96], [3.08, 9.02, 26.96], [2.46, 2.66, 0.0], [7.82, 2.87, 0.0], [4.52, 0.43, 0.0], [1.66, 0.22, 0.0], [2.46, 7.55, 0.0], [7.82, 7.75, 0.0], [4.52, 5.31, 0.0], [1.66, 5.1, 0.0], [5.14, 0.54, 4.14], [7.2, 2.98, 4.14], [3.08, 1.8, 6.18], [1.03, 4.24, 6.18], [5.14, 3.09, 8.3], [7.2, 0.64, 8.3], [3.1, 4.34, 10.37], [1.02, 1.91, 10.34], [7.2, 3.2, 12.47], [5.15, 0.76, 12.5], [3.04, 2.02, 14.47], [1.05, 4.45, 14.47], [7.2, 3.2, 16.47], [5.15, 0.76, 16.44], [3.1, 4.34, 18.57], [1.02, 1.91, 18.59], [5.14, 3.09, 20.64], [7.2, 0.64, 20.64], [1.03, 4.24, 22.76], [3.08, 1.8, 22.76], [5.14, 0.54, 24.8], [7.2, 2.98, 24.8], [5.14, 5.42, 4.13], [7.2, 7.86, 4.14], [3.08, 6.68, 6.18], [1.03, 9.13, 6.18], [5.14, 7.97, 8.3], [7.2, 5.53, 8.3], [3.08, 9.23, 10.34], [1.02, 6.8, 10.35], [7.2, 8.08, 12.51], [5.14, 5.64, 12.51], [3.06, 6.92, 14.47], [1.02, 9.33, 14.47], [7.2, 8.08, 16.43], [5.14, 5.64, 16.43], [3.08, 9.23, 18.6], [1.02, 6.8, 18.59], [5.14, 7.97, 20.64], [7.2, 5.53, 20.64], [1.03, 9.13, 22.76], [3.08, 6.69, 22.76], [5.14, 5.42, 24.8], [7.2, 7.86, 24.8], [0.29, 4.14, 2.04], [3.82, 1.69, 2.04], [5.87, 4.15, 2.07], [6.47, 1.7, 2.07], [1.76, 2.95, 4.1], [2.36, 0.51, 4.1], [4.42, 2.98, 4.13], [7.92, 0.54, 4.14], [0.31, 1.8, 6.21], [3.8, 4.25, 6.2], [6.48, 4.26, 6.21], [5.86, 1.82, 6.21], [2.37, 3.08, 8.28], [1.75, 0.63, 8.27], [7.91, 3.09, 8.28], [4.42, 0.65, 8.29], [0.3, 4.35, 10.36], [3.81, 1.91, 10.37], [6.46, 1.93, 10.38], [5.87, 4.37, 10.39], [2.35, 0.73, 12.41], [1.77, 3.18, 12.41], [7.89, 0.77, 12.46], [4.47, 3.17, 12.52], [0.39, 2.01, 14.47], [3.68, 4.46, 14.47], [6.55, 4.64, 14.47], [7.89, 0.77, 16.48], [4.47, 3.17, 16.42], [2.35, 0.73, 16.53], [1.77, 3.18, 16.53], [6.46, 1.93, 18.56], [5.87, 4.37, 18.55], [3.81, 1.91, 18.57], [0.31, 4.35, 18.58], [7.91, 3.09, 20.66], [4.42, 0.65, 20.65], [1.75, 0.63, 20.67], [2.37, 3.08, 20.66], [5.86, 1.82, 22.73], [6.48, 4.26, 22.73], [3.8, 4.25, 22.73], [0.31, 1.8, 22.73], [7.92, 0.54, 24.8], [4.42, 2.98, 24.81], [1.76, 2.95, 24.84], [2.36, 0.51, 24.84], [5.87, 4.15, 26.87], [6.47, 1.7, 26.87], [0.29, 4.14, 26.9], [3.82, 1.69, 26.9], [0.29, 9.02, 2.04], [3.82, 6.58, 2.04], [5.87, 9.03, 2.07], [6.47, 6.59, 2.07], [1.76, 7.84, 4.1], [2.35, 5.4, 4.1], [4.42, 7.87, 4.14], [7.92, 5.43, 4.13], [0.31, 6.69, 6.21], [3.8, 9.13, 6.21], [6.48, 9.15, 6.21], [5.86, 6.7, 6.21], [2.36, 7.96, 8.27], [1.75, 5.52, 8.27], [7.92, 7.97, 8.28], [4.42, 5.53, 8.28], [0.3, 9.24, 10.36], [3.81, 6.79, 10.36], [6.46, 6.82, 10.39], [5.87, 9.27, 10.39], [2.34, 5.62, 12.42], [1.76, 8.06, 12.41], [7.92, 5.64, 12.45], [4.42, 8.1, 12.45], [5.8, 7.11, 14.47], [0.38, 6.9, 14.47], [3.74, 9.38, 14.47], [6.55, 9.64, 14.47], [7.92, 5.64, 16.49], [4.42, 8.1, 16.49], [2.34, 5.62, 16.52], [1.76, 8.06, 16.53], [6.46, 6.82, 18.55], [5.87, 9.26, 18.55], [3.81, 6.79, 18.58], [0.3, 9.24, 18.58], [7.92, 7.97, 20.66], [4.42, 5.53, 20.66], [1.75, 5.52, 20.67], [2.36, 7.96, 20.67], [5.86, 6.7, 22.73], [6.48, 9.15, 22.73], [3.8, 9.13, 22.73], [0.31, 6.69, 22.73], [7.92, 5.43, 24.81], [4.42, 7.87, 24.8], [1.76, 7.84, 24.84], [2.36, 5.4, 24.84], [5.87, 9.03, 26.87], [6.47, 6.59, 26.87], [0.29, 9.02, 26.9], [3.82, 6.58, 26.9]], "top_of_the_easiest_route_A": [[5.16, 2.87, 0.0], [7.18, 0.42, 0.0], [1.04, 1.7, 1.98], [3.08, 4.14, 1.98], [1.04, 1.7, 26.96], [3.08, 4.14, 26.96], [5.16, 7.75, 0.0], [7.18, 5.31, 0.0], [1.04, 6.58, 1.98], [3.08, 9.02, 1.98], [1.04, 6.58, 26.96], [3.08, 9.02, 26.96], [2.46, 2.66, 0.0], [7.82, 2.87, 0.0], [4.52, 0.43, 0.0], [1.66, 0.22, 0.0], [2.46, 7.55, 0.0], [7.82, 7.75, 0.0], [4.52, 5.31, 0.0], [1.66, 5.1, 0.0], [5.14, 0.54, 4.13], [7.2, 2.98, 4.13], [3.09, 1.8, 6.18], [1.03, 4.24, 6.18], [5.14, 3.09, 8.3], [7.2, 0.65, 8.3], [3.1, 4.35, 10.36], [1.02, 1.9, 10.34], [7.19, 3.18, 12.55], [5.12, 0.75, 12.44], [3.05, 2.0, 14.47], [1.03, 4.5, 14.47], [7.19, 3.18, 16.39], [5.12, 0.75, 16.5], [3.1, 4.35, 18.58], [1.02, 1.9, 18.6], [5.14, 3.09, 20.64], [7.2, 0.65, 20.64], [1.03, 4.24, 22.76], [3.08, 1.8, 22.76], [5.14, 0.54, 24.81], [7.2, 2.98, 24.8], [5.15, 5.42, 4.13], [7.2, 7.86, 4.13], [3.08, 6.69, 6.18], [1.03, 9.13, 6.18], [5.14, 7.97, 8.3], [7.2, 5.53, 8.31], [3.1, 9.24, 10.35], [1.02, 6.79, 10.36], [7.17, 8.11, 12.53], [5.13, 5.62, 12.5], [3.08, 6.89, 14.47], [1.06, 9.4, 14.47], [7.17, 8.11, 16.41], [5.13, 5.62, 16.44], [3.09, 9.24, 18.59], [1.02, 6.79, 18.58], [5.14, 7.97, 20.64], [7.2, 5.53, 20.63], [1.03, 9.13, 22.76], [3.08, 6.69, 22.76], [5.15, 5.42, 24.8], [7.2, 7.86, 24.81], [0.29, 4.14, 2.04], [3.82, 1.69, 2.04], [5.87, 4.15, 2.07], [6.47, 1.7, 2.07], [1.76, 2.95, 4.1], [2.36, 0.51, 4.1], [4.42, 2.98, 4.13], [7.92, 0.54, 4.13], [0.31, 1.8, 6.2], [3.81, 4.25, 6.2], [6.48, 4.26, 6.21], [5.86, 1.82, 6.21], [2.36, 3.08, 8.27], [1.75, 0.63, 8.27], [7.92, 3.09, 8.28], [4.42, 0.65, 8.28], [0.31, 4.34, 10.33], [3.81, 1.91, 10.36], [6.46, 1.93, 10.38], [5.87, 4.37, 10.39], [2.34, 0.74, 12.4], [1.76, 3.18, 12.42], [7.93, 0.73, 12.41], [4.45, 3.16, 12.49], [0.36, 2.07, 14.47], [3.69, 4.44, 14.47], [6.54, 4.69, 14.47], [7.93, 0.73, 16.53], [4.45, 3.16, 16.45], [2.34, 0.74, 16.54], [1.76, 3.18, 16.52], [6.46, 1.93, 18.55], [5.87, 4.37, 18.55], [3.81, 1.91, 18.58], [0.31, 4.34, 18.61], [7.92, 3.09, 20.66], [4.42, 0.65, 20.66], [1.75, 0.63, 20.67], [2.36, 3.08, 20.67], [5.86, 1.82, 22.73], [6.48, 4.26, 22.73], [3.81, 4.25, 22.74], [0.31, 1.8, 22.74], [7.92, 0.54, 24.81], [4.42, 2.98, 24.81], [1.76, 2.95, 24.84], [2.36, 0.51, 24.84], [5.87, 4.15, 26.87], [6.47, 1.7, 26.87], [0.29, 4.14, 26.9], [3.82, 1.69, 26.9], [0.29, 9.02, 2.04], [3.82, 6.58, 2.04], [5.87, 9.03, 2.07], [6.47, 6.59, 2.07], [1.76, 7.84, 4.1], [2.36, 5.4, 4.1], [4.42, 7.87, 4.13], [7.92, 5.42, 4.13], [0.31, 6.69, 6.21], [3.8, 9.13, 6.2], [6.48, 9.15, 6.21], [5.86, 6.7, 6.21], [2.37, 7.96, 8.27], [1.75, 5.52, 8.27], [7.91, 7.97, 8.27], [4.42, 5.53, 8.28], [0.3, 9.23, 10.37], [3.81, 6.79, 10.36], [6.47, 6.83, 10.4], [5.87, 9.26, 10.37], [2.36, 5.63, 12.41], [1.78, 8.08, 12.41], [7.91, 5.66, 12.45], [4.46, 8.09, 12.48], [5.8, 7.12, 14.47], [0.54, 6.99, 14.47], [3.75, 9.36, 14.47], [6.58, 10.96, 14.47], [7.91, 5.66, 16.49], [4.46, 8.09, 16.46], [2.36, 5.63, 16.53], [1.78, 8.08, 16.53], [6.47, 6.82, 18.54], [5.87, 9.26, 18.57], [3.81, 6.79, 18.58], [0.3, 9.23, 18.57], [7.91, 7.97, 20.67], [4.42, 5.53, 20.66], [1.75, 5.52, 20.67], [2.37, 7.96, 20.67], [5.86, 6.7, 22.73], [6.48, 9.15, 22.73], [3.8, 9.13, 22.73], [0.31, 6.69, 22.73], [7.92, 5.42, 24.81], [4.42, 7.87, 24.81], [1.76, 7.84, 24.84], [2.36, 5.4, 24.84], [5.87, 9.03, 26.87], [6.47, 6.59, 26.87], [0.29, 9.02, 26.9], [3.82, 6.58, 26.9]]}, "run_times": ["search for forms and paths on the learned potential PET-MAD (167 atoms): 4,253 s on 16 vCPUs (AMD EPYC).", "r²SCAN relaxations of forms, paths and saddles in the DFT code, 18 runs (95 to 167 atoms): 137 to 1,554 s each on 8 vCPUs (AMD EPYC, Intel Xeon).", "search for forms and paths on the learned potential PET-MAD, 7 runs (95 to 167 atoms): 2 to 901 s each on 8 vCPUs (AMD EPYC, Intel Xeon).", "r²SCAN single point, with a search for lower electronic states, in the DFT code, 13 runs (167 to 168 atoms): 27 to 33 s each on one H200.", "PBEsol stresses of the perfect crystal, for its lattice, in the DFT code (6 atoms): 76 s on 16 vCPUs (AMD EPYC).", "PBEsol single point, with a search for lower electronic states, in the DFT code, 4 runs (167 to 168 atoms): 18 to 22 s each on one H200.", "RPBE stresses of the perfect crystal, for its lattice, in the DFT code (6 atoms): 59 s on 16 vCPUs (AMD EPYC).", "RPBE single point, with a search for lower electronic states, in the DFT code, 4 runs (167 to 168 atoms): 16 to 17 s each on one H200.", "r²SCAN single point, with a search for lower electronic states, in the DFT code, 8 runs (95 to 96 atoms): 278 to 450 s each on 8 vCPUs (AMD EPYC, Intel Xeon).", "PBEsol single point, with a search for lower electronic states, in the DFT code, 3 runs (95 to 96 atoms): 115 to 183 s each on 8 vCPUs (AMD EPYC).", "RPBE single point, with a search for lower electronic states, in the DFT code, 3 runs (95 to 96 atoms): 99 to 159 s each on 8 vCPUs (AMD EPYC)."]}